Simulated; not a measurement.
{"material": "Pm-3m VIr₃(110) on F-43m AlP(110)", "family": "metals on semiconductors and insulators", "design": {"substrate": "AlP", "film": "VIr3", "fit": 1}, "method": "One abrupt interface between two stoichiometric slabs in vacuum, at 0 K, with the film strained to the substrate. Indices are on the axes of each space group's standard setting. Each crystal was relaxed beforehand in r²SCAN+rVV10 in VASP. The learned potential PET-MAD ranked its faces and endings, and with D3 chose the arrangement, and but for magnetic metals and some other magnets set the film's thinning and inner displacements and each slab's far face, which DFT holds as they are. r²SCAN+rVV10 in our DFT code (PAW, 480 eV, dipole correction) relaxed up to 6 Å on each side of the interface, and the same atoms of each slab alone, for up to three pairs of endings. The values are those of the pair with the highest work of separation less the cost of its two cuts, which is the potential's less what the bare slabs gain in DFT. Band edges are those of the unstrained bulk crystals in HSE06, plus any spin–orbit shift from r²SCAN in VASP, lined up by the atoms' potentials in each slab's middle, and followed to the interface along any field there.", "check_against_measurements": {"summary": "The barriers were compared with published measurements on 249 pairs, whatever face was measured and with a pair's two barriers related by its measured gap, and were 0.45 eV off for electrons and 0.53 for holes (root mean square), with the largest misses on wide gaps. Their differences between two substrates under one metal beat predicting none, though for electrons only narrowly without the gaps of over 5 eV, but those between two metals on one substrate didn't: they were 0.44 eV off against 0.38, though 70% of those measured at 0.2 eV or more had the right sign. The works were compared with those of 62 pairs, mostly from liquid drops on ceramics or glass and then raised by 28% (the median by which the solid metals' calculated surface energies exceed their liquids' measured surface tensions), and were 0.76 J/m² too high on average, most of all on nitrides, SiC and diamond, and their differences were worse than predicting none (1.04 against 0.54 J/m²). The dipole is unchecked. Where two metals' barriers were calculated to differ by 0.65 eV or more, the measured difference was typically a third of that, so a ranking of metals is the calculation's, and may not hold in real contacts. The 25 electron barriers that were calculated at 0.6 eV or less, with 1.5 eV or more for holes, were 0.5 eV too low on average. About a fifth of the library was added after this comparison: most of its magnets, ordered alloys and semimetals, every crystal of over 24 atoms, and those with Pr, Nd or a noble gas. Eleven electron barriers with those metals, seven of them Cr's, were then 0.77 eV off, or 0.43 without Cr on BN, which was 2.2 eV too low. Three more were stopped unfinished.", "properties": {"electron barrier": {"bar": "missed, with an error in a change of substrate of 0.63 eV, against a bar of 0.40 and 1.31 for predicting no change", "least_change_taken_as_resolved": "0.65 eV"}, "hole barrier": {"bar": "missed, with an error in a change of substrate of 0.80 eV, against a bar of 0.40 and 1.71 for predicting no change", "least_change_taken_as_resolved": "0.8 eV"}}, "failed": {"a barrier's change between two metals on one substrate": "an error of 0.44 eV, against a bar of 0.40 and 0.38 for predicting no change", "work of separation": "an error in a change of 1.04 J/m², against a bar of 0.45 and 0.54 for predicting no change"}}, "known_limit": "Against measurements of liquid metals on crystals with a gap, this method's works of separation did worse than predicting no change. They are those of ideal, clean faces, and can be many times the measured ones, above all on diamond, SiC and nitrides. Our DFT code often warns that a k-mesh, which is shifted off Γ, lacks the crystal's symmetry. For 107 bulk crystals with that warning, the HSE06 gaps were within 0.1 eV of VASP's. Its effect on the slabs is untested.", "warnings": ["Nothing tests how far the two crystals would react in time, or whether this interface could be grown. Other faces, endings or oxygen contents can give very different values."], "caution": "Some of these results are doubtful; see the notes after them.", "substrate": {"formula": "AlP", "space_group": "F-43m", "lattice_lengths_A": [5.464, 5.464, 5.464], "face": "(110)", "cells_in_the_ending": 1, "outer_planes_before_relaxing": "AlP, AlP at 1.9 Å", "on_the_relaxed_bare_face": "each element's outermost atom lies at a depth of 0.0 Å for P and 0.6 Å for Al", "hse06_gap_eV": 2.27, "r2scan_rvv10_gap_without_spin_orbit_coupling_eV": 1.86, "spin_orbit_coupling_included": false, "bare_ionisation_energy_eV": 6.29, "bare_electron_affinity_eV": 4.02}, "film": {"formula": "VIr3", "space_group": "Pm-3m", "lattice_lengths_A": [3.8, 3.8, 3.8], "face": "(110)", "cells_in_the_ending": 1, "outer_planes_before_relaxing": "Ir₂, VIr at 1.3 Å, Ir₂ at 2.7 Å", "on_the_relaxed_bare_face": "each element's outermost atom lies at a depth of 0.0 Å for Ir and 1.1 Å for V", "note": "The lattice lengths are the unstrained crystal's, and the bare levels the strained film's.", "bare_work_function_eV": 4.69}, "fit": "1 cell of VIr₃(110) on 1 of AlP(110), with [001] along [1-10], in 21.1 Å² and 40 atoms; the film is strained by +1.7% and +1.7% in the plane and −0.5% along its normal", "values": {"electron_barrier_eV": 0.82, "hole_barrier_eV": 1.45, "work_of_separation_J_per_m2": 3.82, "shortest_distance_across_A": 2.19, "interface_dipole_eV": -0.15}, "standard_errors": {}, "definitions": {"electron_barrier_eV": "The substrate's conduction edge less the Fermi level.", "hole_barrier_eV": "The Fermi level less the substrate's valence edge.", "work_of_separation_J_per_m2": "The energy to part the interface into two relaxed slabs, with the film still strained.", "shortest_distance_across_A": "The shortest distance between an atom of the substrate and one of the film.", "interface_dipole_eV": "How far joining raises the film's levels against the substrate's, from where a common vacuum level puts them."}, "search": ["the learned potential PET-MAD, with D3's dispersion, relaxed 32 placings of 2 pairs of endings, and has a work of separation of 3.71 J/m² for this one", "AlP ends, before relaxing and in one cell of its face, in AlP, AlP at 1.9 Å", "VIr₃ ends, before relaxing and in one cell of its face, in Ir₂, VIr at 1.3 Å, Ir₂ at 2.7 Å"], "other_endings": ["in the same DFT with VIr₃ ending in VIr, Ir₂ at 1.3 Å, VIr at 2.7 Å, which ranks 0.77 J/m² behind: electron barrier 1.03 eV, hole barrier 1.23 eV, dipole −0.72 eV and work of separation 3.06 J/m², with a bare work function of 4.33 eV for VIr₃ and Ir–P nearest across (its joined cell's furthest atom, of Al, moved 0.33 Å)"], "bonding": "shortest distance across 2.19 Å (Ir–P, the film's atom first); contacts within 1.17 times their covalent radii and 0.7 Å of both atoms' shortest: Ir–P 9.5 per nm² at 2.19–2.20 Å, Ir–Al 23.7 per nm² at 2.61–2.69 Å", "structure": {"cell_A": [[3.863, 0.0, 0.0], [0.0, 5.464, 0.0], [0.0, 0.0, 44.8]], "symbols": "Al P Al P Al P Al P Al P Al P Al P Al P Al P Al P V Ir Ir Ir V Ir Ir Ir V Ir Ir Ir V Ir Ir Ir V Ir Ir Ir", "substrate_atoms": 20, "positions_from_the_learned_potential_A": [[1.93, 2.33, 7.45], [3.86, 1.22, 6.84], [3.86, 0.0, 8.87], [1.93, 4.1, 8.96], [1.93, 2.72, 10.9], [0.0, 1.34, 10.86], [0.0, 0.0, 12.81], [1.93, 4.1, 12.81], [1.93, 2.73, 14.74], [0.0, 1.37, 14.74], [0.0, 0.0, 16.67], [1.93, 4.1, 16.67], [1.93, 2.73, 18.6], [0.0, 1.37, 18.6], [0.0, 0.01, 20.55], [1.93, 4.13, 20.49], [1.93, 2.69, 22.32], [0.0, 1.34, 22.51], [0.0, 0.96, 24.91], [1.93, 3.76, 24.4], [3.86, 3.77, 37.88], [3.86, 1.03, 37.96], [1.93, 2.41, 36.88], [1.93, 5.11, 36.88], [3.86, 1.03, 35.44], [3.86, 3.77, 35.44], [1.93, 5.14, 34.14], [1.93, 2.39, 34.14], [3.86, 3.76, 32.79], [3.86, 1.03, 32.79], [1.93, 2.4, 31.45], [1.93, 5.13, 31.46], [0.0, 1.03, 30.12], [3.86, 3.77, 30.1], [1.93, 5.12, 28.77], [1.92, 2.41, 28.78], [0.0, 3.75, 27.48], [3.86, 1.04, 27.51], [1.93, 2.37, 26.1], [1.93, 5.16, 26.08]], "relaxed_positions_A": [[1.93, 2.33, 7.45], [3.86, 1.22, 6.84], [3.86, 0.0, 8.87], [1.93, 4.1, 8.96], [1.93, 2.72, 10.9], [0.0, 1.34, 10.86], [0.0, 0.0, 12.81], [1.93, 4.1, 12.81], [1.93, 2.73, 14.74], [0.0, 1.37, 14.74], [0.0, 0.0, 16.67], [1.93, 4.1, 16.67], [1.93, 2.73, 18.6], [0.0, 1.37, 18.6], [-0.0, 0.01, 20.56], [1.93, 4.13, 20.49], [1.93, 2.69, 22.33], [-0.0, 1.34, 22.53], [-0.0, 0.97, 24.93], [1.93, 3.76, 24.44], [3.86, 3.76, 37.91], [3.86, 1.02, 37.99], [1.93, 2.41, 36.91], [1.93, 5.11, 36.91], [3.86, 1.03, 35.47], [3.86, 3.76, 35.47], [1.93, 5.13, 34.17], [1.93, 2.39, 34.17], [3.86, 3.76, 32.82], [3.86, 1.03, 32.82], [1.93, 2.39, 31.48], [1.93, 5.12, 31.48], [-0.0, 1.02, 30.12], [3.86, 3.76, 30.15], [1.93, 5.1, 28.81], [1.93, 2.41, 28.83], [-0.0, 3.74, 27.52], [3.86, 1.04, 27.55], [1.93, 2.38, 26.15], [1.93, 5.15, 26.13]], "largest_force_eV_per_A": 0.009}, "notes_on_the_results": {"warnings": ["The crystals have begun to react or mix, and the values include that. These atoms have lost at least half of their shortest bonds to their own crystal, and are bonded to the other: 1 Al of AlP (from P to Ir) and 1 P of AlP (from Al to Ir)."]}, "run_times": ["structure search with the learned potential PET-MAD and D3 (40 atoms): 136 s on 16 vCPUs (AMD EPYC).", "r²SCAN+rVV10 potentials and edges of a bulk crystal in our DFT code (2 atoms): 12 s on 16 vCPUs (AMD EPYC).", "HSE06 band edges of a bulk crystal in our DFT code (2 atoms): 4 s on 16 vCPUs (AMD EPYC).", "r²SCAN+rVV10 relaxation of a slab in our DFT code, 5 runs (20 to 40 atoms): 28 to 78 s each on 16 vCPUs (AMD EPYC).", "r²SCAN+rVV10 single point of a slab in our DFT code, 5 runs (20 to 40 atoms): 15 to 47 s each on 16 vCPUs (AMD EPYC)."]}